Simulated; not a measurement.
{"subject": "Segregation of Cd to the Σ7 (321)[-111] symmetric tilt boundary of Al (fcc)", "series": ["Guests at the Σ7 (321)[-111] symmetric tilt boundary of Al (fcc), in which the guest changes", "Cd at the grain boundaries of Al (fcc), in which the boundary changes", "Cd at the Σ7 (321)[-111] symmetric tilt boundary of fcc metals, in which the host changes"], "method": "Plane-wave PAW r²SCAN, at a cutoff of 390 eV, with no spin–orbit coupling, zero-point energy or entropy. The periodic cell has 208 sites and one guest for every 1.19 nm² of the boundary, 10.2 Å from its images. Its size is fixed, and its second boundary, whose atoms are held, is 14.3 Å away. The learned potential PET-MAD proposed forms at the boundary from 29 starts. r²SCAN relaxed 7 of those forms, mostly the likeliest to be lowest. The perfect crystal, in a cell of 256 sites, was searched likewise. The starts had the guest both on sites and in holes, and an atom that it replaces goes to the perfect crystal. A guest beside a vacancy wasn't tried, and a large one may lie lower there. Relaxations ran to 0.015 eV/Å, looser than the program's default, on 4 k-points with a Gaussian smearing of 0.25 eV. Each energy is a single point on 17 k-points, at a smearing of 0.15 eV, with a search for lower electronic states, extrapolated to no smearing. In those the program solves a few k-points and interpolates to the rest, which isn't its default, and the search's trials take a coarser mesh. The other cells' meshes are about as dense. The other methods are such single points on r²SCAN's lowest structures, scaled to their own volume of Al: PBEsol (300 eV, lengths × 1.0048) and RPBE (300 eV, lengths × 1.0177). Neighbours are an element's atoms up to 1.25 times as far as its nearest. A Bader charge is left out where the program warned that the basins are ill-defined. A segregation energy is a form's energy less that of the guest's lowest form in the perfect crystal, so a negative one means that the boundary binds it. Whether the guest would dissolve or precipitate isn't tested.", "known_errors": "In our tests on 14 cases in metals, twice the area moved the lowest segregation energy by 0.04 eV on average (6% of the mean size, and at most 0.20 eV), and the change in the work of separation by 0.05 eV on average (5% of the mean size, and at most 0.39 eV). Harder searches on other potentials found a form over 0.05 eV lower, in the bulk or at the boundary, in none of 40 random cases, and on the faces in 1 of 40.", "lab_check": "This sort missed its lab check, of segregation energies in metals. Differences between guests' enthalpies in one metal were off by 0.43 eV, or 139% of their measured size. The median of three of our higher-energy boundaries stood for a polycrystal. Ours is the lowest site's energy at 0 K, while a measurement is made hot, and averages over many sites.", "clean_boundary": {"method": "r²SCAN", "crystal": "fcc", "sigma": 7, "disorientation_deg": 38.21, "energy_J_m2": 0.642, "excess_volume_A": 0.44, "work_of_separation_J_m2": 1.57, "roomiest_hole_radius_A": 2.24, "roomiest_hole_radius_in_the_bulk_A": 2.0, "repeat_in_coincidence_cells": 1, "found_by": "A search of 1,942 trials on interatomic potentials, ranked by the learned PET-MAD, varied the grains' slide, the boundary's number of atoms and its repeat, at the crystal's composition. r²SCAN relaxed the lowest candidates, and this is the lowest of those that ended soundly, or the simplest that ties with it."}, "in_the_perfect_crystal": [{"form": "in place of Al", "r²SCAN": {"site_without_the_guest": {"neighbours": "12 Al at a mean 2.82 Å", "Voronoi_volume_A3": 15.9}, "guest_to_neighbours_A": {"Al": [2.88, 2.88, 2.88, 2.88, 2.88, 2.88, 2.88, 2.88, 2.88, 2.88, 2.88, 2.88]}, "guest_Voronoi_volume_A3": 16.9, "largest_move_of_the_host_A": 0.06, "guest_Bader_charge_e": -0.7}}], "at_the_boundary": [{"form": "in place of Al, 1.0 Å from the plane (the roomiest site)", "such_places_per_nm2": 3.35, "r²SCAN": {"site_without_the_guest": {"neighbours": "12 Al at a mean 2.96 Å", "Voronoi_volume_A3": 18.7}, "guest_to_neighbours_A": {"Al": [2.87, 2.92, 2.92, 2.94, 2.94, 2.97, 2.98, 2.98, 3.11, 3.23, 3.3, 3.31, 3.58]}, "guest_Voronoi_volume_A3": 20.0, "largest_move_of_the_host_A": 0.14, "guest_Bader_charge_e": -0.24, "segregation_energy_eV": -0.44}}, {"form": "in place of Al, 1.2 Å from the plane", "such_places_per_nm2": 3.35, "r²SCAN": {"site_without_the_guest": {"neighbours": "10 Al at a mean 2.82 Å", "Voronoi_volume_A3": 17.3}, "guest_off_that_site_A": 0.31, "guest_to_neighbours_A": {"Al": [2.75, 2.76, 2.8, 2.86, 2.87, 2.87, 2.94, 3.14, 3.16, 3.33, 3.39]}, "guest_Voronoi_volume_A3": 19.2, "largest_move_of_the_host_A": 0.31, "segregation_energy_eV": -0.34}}, {"form": "in place of Al, 0.7 Å from the plane", "such_places_per_nm2": 3.35, "r²SCAN": {"site_without_the_guest": {"neighbours": "12 Al at a mean 2.92 Å", "Voronoi_volume_A3": 17.7}, "guest_to_neighbours_A": {"Al": [2.77, 2.78, 2.79, 2.95, 2.99, 2.99, 3.0, 3.03, 3.04, 3.08, 3.09, 3.28]}, "guest_Voronoi_volume_A3": 18.9, "largest_move_of_the_host_A": 0.16, "guest_Bader_charge_e": -0.48, "segregation_energy_eV": -0.34}}, {"form": "in place of Al, 2.1 Å from the plane", "such_places_per_nm2": 3.35, "r²SCAN": {"site_without_the_guest": {"neighbours": "12 Al at a mean 2.91 Å", "Voronoi_volume_A3": 17.6}, "guest_to_neighbours_A": {"Al": [2.82, 2.84, 2.84, 2.87, 2.97, 2.98, 2.99, 2.99, 3.02, 3.07, 3.14, 3.18]}, "guest_Voronoi_volume_A3": 18.8, "largest_move_of_the_host_A": 0.15, "segregation_energy_eV": -0.28}}, {"form": "in place of Al, 0.7 Å from the plane", "such_places_per_nm2": 3.35, "r²SCAN": {"site_without_the_guest": {"neighbours": "11 Al at a mean 2.84 Å", "Voronoi_volume_A3": 16.9}, "guest_to_neighbours_A": {"Al": [2.72, 2.77, 2.82, 2.84, 2.86, 2.87, 2.91, 2.93, 3.05, 3.11, 3.31]}, "guest_Voronoi_volume_A3": 18.4, "largest_move_of_the_host_A": 0.2, "guest_Bader_charge_e": -0.74, "segregation_energy_eV": -0.26}}, {"form": "in place of Al, 3.4 Å from the plane", "such_places_per_nm2": 3.35, "r²SCAN": {"site_without_the_guest": {"neighbours": "12 Al at a mean 2.86 Å", "Voronoi_volume_A3": 16.4}, "guest_to_neighbours_A": {"Al": [2.79, 2.82, 2.84, 2.86, 2.87, 2.93, 2.93, 2.94, 2.99, 3.01, 3.01, 3.15]}, "guest_Voronoi_volume_A3": 17.7, "largest_move_of_the_host_A": 0.21, "guest_Bader_charge_e": -0.6, "segregation_energy_eV": -0.12}}, {"form": "in place of Al, 3.4 Å from the plane (the tightest site)", "such_places_per_nm2": 3.35, "r²SCAN": {"site_without_the_guest": {"neighbours": "12 Al at a mean 2.82 Å", "Voronoi_volume_A3": 15.9}, "guest_to_neighbours_A": {"Al": [2.84, 2.84, 2.85, 2.86, 2.86, 2.88, 2.89, 2.89, 2.9, 2.91, 2.94, 2.95]}, "guest_Voronoi_volume_A3": 17.0, "largest_move_of_the_host_A": 0.12, "segregation_energy_eV": 0.02}}], "lowest_form": {"segregation_energy_eV": {"r²SCAN": -0.44, "PBEsol": -0.32, "RPBE": -0.41}, "agreement": "The methods agree on the sign. In r²SCAN, PBEsol and RPBE the boundary binds the guest. They span 0.12 eV, or 27% of the largest."}, "cohesion": {"method": "The cell is parted at the weakest cut that was found for the clean boundary (others may be as weak) by 13 Å of vacuum, with a dipole correction, and relaxed. The change in the work of separation is the guest's energy on the faces less that in its lowest form at the boundary (Rice and Wang's measure), so a positive one strengthens it and a negative one embrittles it. This is ideal brittle parting, with no plasticity, and it matters only as far as the guest gathers there. r²SCAN relaxed 5 of the potential's forms on the faces.", "lab_check": "This sort passed its lab check, of the sign of a guest's effect on cohesion in metals. Most of those measurements are loose, and the size of the change is unchecked.", "with_the_guest_in_its_lowest_form_on_or_just_under_either_face": {"form": "added, 0.7 Å beyond the outermost plane of a face", "r²SCAN": {"guest_to_neighbours_A": {"Al": [2.85, 2.86, 2.89, 2.89, 2.93, 2.98]}, "largest_move_of_the_host_A": 0.13, "guest_Bader_charge_e": -0.27, "change_in_work_function_eV": -0.07, "segregation_energy_eV": -0.84}, "change_in_work_of_separation_eV_per_guest": {"r²SCAN": -0.4, "PBEsol": -0.36, "RPBE": -0.46}, "at_this_coverage": {"r²SCAN": {"J_m2": -0.05, "percent_of_the_clean_work": -3.4}}, "agreement": "The methods agree on the sign. In r²SCAN, PBEsol and RPBE it lowers the work of separation of the boundary. They span 0.10 eV, or 22% of the largest."}, "with_the_guest_left_where_that_cut_finds_it": {"form": "in place of Al, 0.5 Å beneath the outermost plane of a face, though open to the vacuum", "r²SCAN": {"site_without_the_guest": {"neighbours": "9 Al at a mean 2.80 Å"}, "guest_off_that_site_A": 0.58, "guest_to_neighbours_A": {"Al": [2.85, 2.86, 2.86, 2.88, 2.92, 2.94, 3.26, 3.32, 3.33]}, "largest_move_of_the_host_A": 0.07, "guest_Bader_charge_e": -0.27, "change_in_work_function_eV": -0.03, "segregation_energy_eV": -0.61}, "change_in_work_of_separation_eV_per_guest": {"r²SCAN": -0.17, "PBEsol": -0.16, "RPBE": -0.22}, "at_this_coverage": {"r²SCAN": {"J_m2": -0.02, "percent_of_the_clean_work": -1.5}}, "agreement": "The methods agree on the sign. In r²SCAN, PBEsol and RPBE it lowers the work of this parting, which isn't the easiest. They span 0.06 eV, or 27% of the largest."}}, "structure": {"about": "The lowest form at the boundary, relaxed in r²SCAN, in Å, from the guest outwards. The boundary is normal to z.", "cell": [[9.225, -4.315, 0.0], [9.225, 8.629, 0.0], [0.0, 0.0, 28.639]], "atoms": "Cd 0.00 0.00 0.00; Al -2.52 -1.33 -0.33; Al 2.14 1.13 1.62; Al 2.12 -1.67 1.12; Al -0.19 2.71 1.12; Al 1.72 1.06 -2.14; Al -0.27 -2.95 -0.24; Al 1.85 -1.73 -1.58; Al -2.61 1.42 -0.24; Al -0.49 2.64 -1.56; Al -0.20 -1.90 2.61; Al -0.18 0.86 3.18; Al -2.49 -0.34 2.16; Al -0.61 -1.89 -2.98; Al 2.18 3.00 -0.34; Al -0.60 0.84 -3.68; Al -2.89 -0.32 -2.71; Al -2.50 2.42 2.57; Al 2.12 -0.70 3.73; Al -2.48 -3.21 1.60; Al 4.38 1.42 -0.19; Al 1.69 -0.73 -4.24; Al 4.44 -1.29 -0.34; Al -2.92 2.43 -2.97; Al 4.03 -0.31 -2.71; Al -2.32 4.29 0.15; Al -2.94 -3.32 -2.07; Al 4.45 -0.33 2.14; Al 2.15 3.99 2.15; Al -0.16 -4.64 2.14; Al 1.71 4.00 -2.71; Al 2.13 -3.48 3.17; Al -4.80 1.10 1.58; Al 2.13 2.10 4.26; Al -0.17 3.62 3.75; Al -4.83 -1.65 1.12; Al 1.71 -3.49 -3.68; Al -0.60 -4.63 -2.71; Al -2.49 -2.23 4.26; Al -0.18 -1.00 5.32; Al -2.48 0.56 4.80; Al 1.72 2.08 -4.76; Al 4.02 2.45 -2.97; Al -0.62 3.59 -4.24; Al -5.10 -1.71 -1.56; Al -0.13 -5.65 -0.35; Al -0.18 5.43 1.60; Al 4.43 2.43 2.59; Al -5.23 0.99 -2.04; Al -0.64 5.32 -2.07; Al -0.61 -1.01 -5.81; Al -2.89 -2.25 -4.74; Al -2.91 0.56 -5.30; Al -0.17 -3.76 4.79; Al -4.79 -0.70 3.74; Al -0.17 1.78 5.86; Al 4.62 4.29 0.15; Al -0.60 -3.76 -5.30; Al 4.44 -2.22 4.24; Al 4.44 0.56 4.79; Al 4.03 -2.25 -4.73; Al -0.60 1.77 -6.35; Al 4.01 0.56 -5.30; Al -4.79 -3.47 3.17; Al -2.48 -5.01 3.74; Al 2.14 -2.54 5.85; Al -2.49 3.32 5.31; Al 2.14 0.23 6.39; Al -5.23 -0.73 -4.23; Al -6.93 -0.02 0.13; Al 1.71 -2.55 -6.35; Al 1.69 0.22 -6.89; Al 6.44 2.61 -1.55; Al 2.14 4.88 4.79; Al -2.92 -5.04 -4.24; Al -5.21 -3.48 -3.68; Al -2.92 3.30 -5.80; Al 6.73 2.68 1.11; Al 6.32 0.84 -3.69; Al 1.70 4.88 -5.30; Al -2.48 -1.30 6.93; Al 6.74 0.84 3.16; Al 4.44 3.32 5.32; Al -7.15 -2.91 -0.20; Al 4.00 3.30 -5.81; Al -7.12 -1.89 2.59; Al -0.17 4.55 6.39; Al 2.14 3.01 6.93; Al -4.78 -2.54 5.86; Al -2.48 -4.08 6.39; Al -0.16 -2.84 7.46; Al -4.79 0.24 6.39; Al -2.47 1.48 7.46; Al -0.18 -0.07 8.00; Al -2.92 -1.31 -7.42; Al 1.69 3.01 -7.42; Al -0.61 4.54 -6.89; Al -7.54 -1.88 -2.95; Al 4.44 -1.30 6.92; Al -0.61 -2.85 -7.95; Al -0.62 -0.07 -8.49; Al -2.92 -4.09 -6.89; Al 4.00 -1.31 -7.41; Al -5.21 -2.55 -6.34; Al -2.92 1.47 -7.95; Al -5.22 0.22 -6.88; Al 4.45 1.47 7.46; Al -0.17 -5.62 6.93; Al -7.10 -1.00 5.32; Al 2.15 -1.61 8.54; Al -0.15 2.71 8.55; Al 4.00 1.47 -7.96; Al 6.75 1.78 5.85; Al 6.32 1.77 -6.35; Al -0.61 -5.63 -7.42; Al 1.70 -1.61 -9.03; Al 2.14 1.13 9.04; Al 2.13 -4.38 8.00; Al -0.61 2.71 -9.03; Al -7.53 -1.01 -5.80; Al 1.69 -4.39 -8.49; Al 1.69 1.15 -9.55; Al -2.47 -3.18 9.04; Al -4.77 -1.61 8.55; Al -2.48 -0.37 9.62; Al 8.64 2.07 -4.74; Al 4.44 4.25 8.00; Al 9.05 2.09 4.25; Al -4.77 1.13 9.04; Al -0.14 -1.90 10.11; Al 3.99 4.24 -8.49; Al 6.74 -0.07 8.00; Al -2.92 -3.17 -9.55; Al -2.93 -0.38 -10.10; Al -5.22 -1.61 -9.03; Al -0.16 5.45 9.04; Al 6.30 -0.07 -8.49; Al 4.43 -0.37 9.61; Al 2.13 3.94 9.62; Al -7.08 -2.84 7.46; Al -2.44 2.42 10.11; Al -0.15 0.85 10.66; Al -0.18 -4.69 9.62; Al -0.62 -1.91 -10.60; Al 3.99 -0.38 -10.10; Al -5.23 1.15 -9.55; Al 1.69 3.93 -10.10; Al -0.62 5.46 -9.55; Al -0.62 -4.70 -10.10; Al -0.62 0.87 -11.17; Al 6.76 2.71 8.54; Al -2.93 2.41 -10.60; Al 4.48 2.42 10.11; Al -7.53 -2.85 -7.96; Al 6.31 2.70 -9.03; Al 2.15 -3.46 10.66; Al 3.99 2.41 -10.60; Al 2.17 -0.76 11.41; Al 1.69 -3.45 -11.17; Al 1.70 -0.72 -11.76; Al -0.14 3.56 11.41; Al 2.16 1.99 11.63; Al -2.46 -2.32 11.63; Al -4.77 -3.46 10.66; Al -0.61 3.60 -11.76; Al -4.75 -0.76 11.40; Al 1.67 2.04 -12.19; Al -7.05 -1.90 10.11; Al -2.41 0.70 12.28; Al 6.76 0.85 10.66; Al -2.44 -5.07 11.41; Al -4.76 1.99 11.63; Al -2.95 -2.27 -12.19; Al -0.11 -3.62 12.28; Al -0.29 -0.93 12.77; Al -5.23 -3.45 -11.17; Al 6.30 0.87 -11.17; Al -5.22 -0.72 -11.76; Al 3.97 -2.27 -12.19; Al -2.94 0.60 -12.75; Al 4.50 0.70 12.28; Al -2.91 -5.03 -11.76; Al -7.54 -1.91 -10.60; Al -0.15 6.31 11.63; Al -0.62 -0.95 -13.22; Al -0.63 -3.71 -12.75; Al 3.98 0.60 -12.75; Al 2.20 5.01 12.28; Al -2.59 3.38 12.77; Al 1.68 4.92 -12.75; Al 4.33 3.38 12.77; Al -2.93 3.36 -13.22; Al 3.99 3.36 -13.22; Al 1.74 0.31 14.12; Al -0.80 1.74 -14.15; Al -2.99 -1.30 13.97; Al 1.63 3.02 13.97; Al 1.51 -2.57 -14.15; Al 3.93 -1.30 13.97; Al -7.21 -0.93 12.77; Al -0.57 4.62 14.12; Al -2.87 -4.01 14.12; Al -5.18 0.31 14.12; Al 8.59 2.04 -12.19; Al -0.68 -5.61 13.97; Al -7.54 -0.95 -13.22; Al -5.41 -2.57 -14.15; Al 6.12 1.74 -14.15"}, "run_times": ["relaxations with the learned potential PET-MAD, which propose the guest's sites, 3 runs (208 to 256 atoms): 164 to 261 s each on 16 vCPUs (AMD EPYC, Intel Xeon).", "r²SCAN relaxation, 20 runs (208 to 257 atoms): 53 to 204 s each on 8 vCPUs (AMD EPYC).", "r²SCAN single point, with a search for lower electronic states, in the DFT code, 12 runs (208 to 256 atoms): 17 to 38 s each on one H200.", "PBEsol stresses of the perfect crystal, for its lattice, in the DFT code (1 atoms): 4 s on 16 vCPUs (AMD EPYC).", "PBEsol single point, with a search for lower electronic states, in the DFT code, 3 runs (208 to 256 atoms): 16 to 20 s each on one H100.", "PBEsol single point, with a search for lower electronic states, in the DFT code, 4 runs (208 to 256 atoms): 14 to 20 s each on one H200.", "RPBE stresses of the perfect crystal, for its lattice, in the DFT code (1 atoms): 4 s on 16 vCPUs (AMD EPYC).", "RPBE single point, with a search for lower electronic states, in the DFT code, 4 runs (208 to 256 atoms): 15 to 21 s each on one H200.", "RPBE single point, with a search for lower electronic states, in the DFT code, 3 runs (208 to 256 atoms): 17 to 21 s each on one H100.", "r²SCAN single point, with a search for lower electronic states, in the DFT code (208 atoms): 274 s on 16 vCPUs (AMD EPYC).", "r²SCAN single point, with a search for lower electronic states, in the DFT code (208 atoms): 24 s on one H100."]}